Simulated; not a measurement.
{"material": "Pnnm PtGe₂(101) on I-42d ZnSnSb₂(100)", "family": "metals on semiconductors and insulators", "design": {"substrate": "ZnSnSb2", "film": "PtGe2", "fit": 1}, "method": "One abrupt interface between two stoichiometric slabs in vacuum, at 0 K, with the film strained to the substrate. Indices are on the axes of each space group's standard setting. Each crystal was relaxed beforehand in r²SCAN+rVV10 in VASP. The learned potential PET-MAD ranked its faces and endings, and with D3 chose the arrangement, and but for magnetic metals and some other magnets set the film's thinning and inner displacements and each slab's far face, which DFT holds as they are. r²SCAN+rVV10 in our DFT code (PAW, 480 eV, dipole correction) relaxed up to 6 Å on each side of the interface, and the same atoms of each slab alone, for up to three pairs of endings. The values are those of the pair with the highest work of separation less the cost of its two cuts, which is the potential's less what the bare slabs gain in DFT. Band edges are those of the unstrained bulk crystals in HSE06, plus any spin–orbit shift from r²SCAN in VASP, lined up by the atoms' potentials in each slab's middle, and followed to the interface along any field there.", "check_against_measurements": {"summary": "The barriers were compared with published measurements on 249 pairs, whatever face was measured and with a pair's two barriers related by its measured gap, and were 0.45 eV off for electrons and 0.53 for holes (root mean square), with the largest misses on wide gaps. Their differences between two substrates under one metal beat predicting none, though for electrons only narrowly without the gaps of over 5 eV, but those between two metals on one substrate didn't: they were 0.44 eV off against 0.38, though 70% of those measured at 0.2 eV or more had the right sign. The works were compared with those of 62 pairs, mostly from liquid drops on ceramics or glass and then raised by 28% (the median by which the solid metals' calculated surface energies exceed their liquids' measured surface tensions), and were 0.76 J/m² too high on average, most of all on nitrides, SiC and diamond, and their differences were worse than predicting none (1.04 against 0.54 J/m²). The dipole is unchecked. Where two metals' barriers were calculated to differ by 0.65 eV or more, the measured difference was typically a third of that, so a ranking of metals is the calculation's, and may not hold in real contacts. The 25 electron barriers that were calculated at 0.6 eV or less, with 1.5 eV or more for holes, were 0.5 eV too low on average. About a fifth of the library was added after this comparison: most of its magnets, ordered alloys and semimetals, every crystal of over 24 atoms, and those with Pr, Nd or a noble gas. Eleven electron barriers with those metals, seven of them Cr's, were then 0.77 eV off, or 0.43 without Cr on BN, which was 2.2 eV too low. Three more were stopped unfinished.", "properties": {"electron barrier": {"bar": "missed, with an error in a change of substrate of 0.63 eV, against a bar of 0.40 and 1.31 for predicting no change", "least_change_taken_as_resolved": "0.65 eV"}, "hole barrier": {"bar": "missed, with an error in a change of substrate of 0.80 eV, against a bar of 0.40 and 1.71 for predicting no change", "least_change_taken_as_resolved": "0.8 eV"}}, "failed": {"a barrier's change between two metals on one substrate": "an error of 0.44 eV, against a bar of 0.40 and 0.38 for predicting no change", "work of separation": "an error in a change of 1.04 J/m², against a bar of 0.45 and 0.54 for predicting no change"}}, "warnings": ["Nothing tests how far the two crystals would react in time, or whether this interface could be grown. Other faces, endings or oxygen contents can give very different values."], "caution": "Some of these results are doubtful; see the notes after them.", "substrate": {"formula": "ZnSnSb2", "space_group": "I-42d", "lattice_lengths_A": [6.287, 6.287, 12.616], "face": "(100)", "cells_in_the_ending": 1, "outer_planes_before_relaxing": "Sb₂, Zn₂Sn₂ at 1.7 Å (the cut goes through a plane of Sb₃, and leaves it partly filled, with Sb₂)", "on_the_relaxed_bare_face": "each element's outermost atom lies at a depth of 0.0 Å for Sb, 1.7 Å for Sn and 1.8 Å for Zn", "hse06_gap_eV": 0.36, "r2scan_rvv10_gap_without_spin_orbit_coupling_eV": 0.23, "spin_orbit_coupling_included": true, "bare_ionisation_energy_eV": 4.48, "bare_electron_affinity_eV": 4.12}, "film": {"formula": "PtGe2", "space_group": "Pnnm", "lattice_lengths_A": [5.759, 6.216, 2.939], "face": "(101)", "cells_in_the_ending": 1, "outer_planes_before_relaxing": "Ge₂, Pt₂ at 0.4 Å, Ge₂ at 0.9 Å, Ge₂ at 2.6 Å", "on_the_relaxed_bare_face": "each element's outermost atom lies at a depth of 0.0 Å for Ge and 0.0 Å for Pt", "note": "The lattice lengths are the unstrained crystal's, and the bare levels the strained film's.", "bare_work_function_eV": 4.49}, "fit": "2 cells of PtGe₂(101) on 1 of ZnSnSb₂(100), with [010] along [010], in 79.3 Å² and 116 atoms; the film is strained by +1.1% and −2.4% in the plane and +0.6% along its normal", "values": {"electron_barrier_eV": 0.23, "hole_barrier_eV": 0.13, "work_of_separation_J_per_m2": 1.02, "shortest_distance_across_A": 2.51, "interface_dipole_eV": 0.14}, "standard_errors": {"electron_barrier_eV": 0.2, "hole_barrier_eV": 0.2, "interface_dipole_eV": 0.2}, "definitions": {"electron_barrier_eV": "The substrate's conduction edge less the Fermi level.", "hole_barrier_eV": "The Fermi level less the substrate's valence edge.", "work_of_separation_J_per_m2": "The energy to part the interface into two relaxed slabs, with the film still strained.", "shortest_distance_across_A": "The shortest distance between an atom of the substrate and one of the film.", "interface_dipole_eV": "How far joining raises the film's levels against the substrate's, from where a common vacuum level puts them.", "standard_errors": "Rough allowances for tied endings, a field in a slab, charge in r²SCAN's bands or a semimetal's gap on the k-mesh. They aren't statistical, and leave out the method's own error."}, "search": ["the learned potential PET-MAD, with D3's dispersion, relaxed 32 placings, and has a work of separation of 1.05 J/m² for this one", "ZnSnSb₂ ends, before relaxing and in one cell of its face, in Sb₂, Zn₂Sn₂ at 1.7 Å (the cut goes through a plane of Sb₃, and leaves it partly filled, with Sb₂)", "PtGe₂ ends, before relaxing and in one cell of its face, in Ge₂, Pt₂ at 0.4 Å, Ge₂ at 0.9 Å, Ge₂ at 2.6 Å"], "other_endings": [], "bonding": "shortest distance across 2.51 Å (Pt–Zn, the film's atom first); contacts within 1.17 times their covalent radii and 0.7 Å of both atoms' shortest: Pt–Zn 2.5 per nm² at 2.51–2.56 Å, Ge–Sb 5.0 per nm² at 2.63–2.98 Å, Pt–Sb 3.8 per nm² at 2.67–2.85 Å, Pt–Sn 2.5 per nm² at 2.71–2.81 Å, Ge–Zn 1.3 per nm² at 2.74 Å, Ge–Sn 1.3 per nm² at 2.88 Å", "structure": {"cell_A": [[6.287, 0.0, 0.0], [0.0, 12.616, 0.0], [0.0, 0.0, 48.0]], "symbols": "Sb Sb Zn Zn Sn Sn Sb Sb Sb Sb Zn Zn Sn Sn Sb Sb Sb Sb Zn Zn Sn Sn Sb Sb Sb Sb Zn Zn Sn Sn Sb Sb Sb Sb Zn Zn Sn Sn Sb Sb Sb Sb Zn Zn Sn Sn Sb Sb Sb Sb Zn Zn Sn Sn Sb Sb Ge Ge Pt Pt Ge Ge Ge Ge Pt Pt Ge Ge Ge Ge Pt Pt Ge Ge Ge Ge Pt Pt Ge Ge Ge Ge Pt Pt Ge Ge Ge Ge Pt Pt Ge Ge Ge Ge Pt Pt Ge Ge Ge Ge Pt Pt Ge Ge Ge Ge Pt Pt Ge Ge Ge Ge Pt Pt Ge Ge", "substrate_atoms": 56, "positions_from_the_learned_potential_A": [[5.5, 4.49, 7.14], [1.2, 2.34, 7.1], [2.34, 8.56, 9.22], [0.42, 0.64, 8.93], [3.28, 3.42, 8.77], [0.52, 6.52, 8.84], [1.5, 11.02, 10.01], [4.62, 7.72, 10.26], [4.75, 1.57, 10.35], [1.66, 4.73, 10.68], [6.25, 3.11, 11.88], [3.2, 6.33, 11.97], [6.22, 9.46, 11.84], [3.09, 12.53, 11.88], [4.72, 4.73, 13.3], [1.4, 1.58, 13.47], [1.74, 7.88, 13.47], [4.72, 11.04, 13.64], [3.14, 9.46, 15.04], [0.0, 0.0, 15.04], [3.14, 3.15, 15.04], [0.0, 6.31, 15.04], [1.57, 11.04, 16.44], [4.55, 7.88, 16.61], [4.88, 1.58, 16.61], [1.57, 4.73, 16.78], [0.0, 3.15, 18.18], [3.14, 6.31, 18.18], [0.0, 9.46, 18.18], [3.14, 0.0, 18.18], [4.72, 4.73, 19.59], [1.4, 1.58, 19.76], [1.74, 7.88, 19.76], [4.72, 11.04, 19.92], [3.14, 9.46, 21.33], [0.0, 0.0, 21.33], [3.14, 3.15, 21.33], [0.0, 6.31, 21.33], [1.57, 11.04, 22.73], [4.55, 7.88, 22.9], [4.88, 1.58, 22.9], [1.57, 4.73, 23.07], [6.23, 3.18, 24.45], [2.96, 6.47, 24.4], [0.05, 9.44, 24.47], [3.15, 12.57, 24.49], [4.76, 5.02, 25.71], [1.42, 1.58, 26.08], [1.68, 7.91, 26.16], [4.77, 10.98, 26.23], [3.37, 9.25, 27.71], [6.26, 0.04, 27.69], [2.79, 3.96, 27.53], [5.54, 7.37, 27.64], [3.67, 1.04, 28.13], [6.23, 4.22, 28.09], [5.42, 3.44, 40.9], [3.92, 6.59, 40.9], [3.11, 2.58, 40.87], [6.23, 5.74, 40.86], [0.84, 1.71, 40.6], [2.21, 4.86, 40.6], [5.43, 5.95, 38.55], [3.89, 2.79, 38.55], [3.09, 5.16, 38.15], [6.23, 8.31, 38.15], [0.78, 4.3, 37.71], [2.24, 7.45, 37.71], [5.42, 7.36, 35.95], [3.9, 4.21, 35.95], [3.09, 6.55, 35.5], [6.23, 3.4, 35.5], [0.76, 5.74, 35.04], [2.27, 8.89, 35.04], [5.4, 8.77, 33.25], [3.92, 5.62, 33.28], [3.1, 7.94, 32.8], [6.23, 4.82, 32.84], [0.76, 7.14, 32.35], [2.26, 4.0, 32.36], [5.31, 3.79, 30.76], [3.99, 7.09, 30.54], [3.08, 9.36, 30.19], [6.25, 6.11, 30.03], [0.82, 8.48, 29.95], [2.34, 5.36, 29.96], [5.42, 9.74, 40.9], [3.92, 0.28, 40.9], [3.11, 8.89, 40.87], [6.23, 12.05, 40.86], [0.84, 8.01, 40.6], [2.21, 11.17, 40.6], [5.43, 12.25, 38.55], [3.89, 9.1, 38.55], [3.09, 11.47, 38.15], [6.23, 2.0, 38.15], [0.78, 10.6, 37.71], [2.24, 1.14, 37.71], [5.42, 1.06, 35.95], [3.9, 10.52, 35.95], [3.09, 0.25, 35.5], [6.23, 9.7, 35.5], [0.76, 12.05, 35.04], [2.27, 2.59, 35.04], [5.4, 2.45, 33.34], [3.92, 11.87, 33.35], [3.08, 1.67, 32.87], [6.23, 11.09, 32.82], [0.77, 0.81, 32.48], [2.26, 10.28, 32.42], [5.39, 10.18, 30.49], [3.95, 0.53, 30.85], [3.08, 2.92, 30.11], [6.26, 12.47, 30.21], [0.73, 2.14, 29.98], [2.27, 11.66, 29.69]], "relaxed_positions_A": [[5.5, 4.49, 7.14], [1.2, 2.34, 7.1], [2.34, 8.56, 9.22], [0.42, 0.64, 8.93], [3.28, 3.42, 8.77], [0.52, 6.52, 8.84], [1.5, 11.02, 10.01], [4.62, 7.72, 10.26], [4.75, 1.57, 10.35], [1.66, 4.73, 10.68], [6.25, 3.11, 11.88], [3.2, 6.33, 11.97], [6.22, 9.46, 11.84], [3.09, 12.53, 11.88], [4.72, 4.73, 13.3], [1.4, 1.58, 13.47], [1.74, 7.88, 13.47], [4.72, 11.04, 13.64], [3.14, 9.46, 15.04], [0.0, 0.0, 15.04], [3.14, 3.15, 15.04], [0.0, 6.31, 15.04], [1.57, 11.04, 16.44], [4.55, 7.88, 16.61], [4.88, 1.58, 16.61], [1.57, 4.73, 16.78], [0.0, 3.15, 18.18], [3.14, 6.31, 18.18], [0.0, 9.46, 18.18], [3.14, 0.0, 18.18], [4.72, 4.73, 19.59], [1.4, 1.58, 19.76], [1.74, 7.88, 19.76], [4.72, 11.04, 19.92], [3.14, 9.46, 21.33], [0.0, 0.0, 21.33], [3.14, 3.15, 21.33], [0.0, 6.31, 21.33], [1.57, 11.04, 22.73], [4.55, 7.88, 22.9], [4.88, 1.58, 22.9], [1.57, 4.73, 23.07], [6.24, 3.15, 24.47], [2.98, 6.46, 24.42], [0.07, 9.42, 24.45], [3.2, 12.56, 24.49], [4.73, 4.97, 25.78], [1.43, 1.54, 26.03], [1.69, 7.9, 26.16], [4.83, 10.96, 26.26], [3.35, 9.26, 27.73], [6.69, -0.27, 27.67], [2.82, 3.65, 27.46], [5.53, 7.44, 27.67], [4.08, 0.85, 28.39], [6.35, 4.29, 28.1], [5.35, 3.44, 40.93], [3.84, 6.59, 40.93], [3.04, 2.59, 40.9], [6.15, 5.74, 40.9], [0.77, 1.71, 40.63], [2.14, 4.86, 40.63], [5.35, 5.95, 38.58], [3.81, 2.8, 38.58], [3.01, 5.16, 38.18], [6.16, 8.32, 38.18], [0.71, 4.3, 37.74], [2.17, 7.46, 37.74], [5.34, 7.37, 35.98], [3.83, 4.22, 35.98], [3.01, 6.56, 35.53], [6.15, 3.4, 35.53], [0.69, 5.74, 35.07], [2.2, 8.9, 35.07], [5.35, 8.78, 33.27], [3.86, 5.64, 33.3], [3.04, 7.95, 32.83], [6.17, 4.81, 32.87], [0.69, 7.15, 32.36], [2.23, 3.98, 32.4], [5.27, 3.79, 30.75], [3.91, 7.08, 30.53], [3.0, 9.33, 30.21], [6.18, 6.1, 30.06], [0.72, 8.5, 29.91], [2.27, 5.31, 30.06], [5.35, 9.75, 40.93], [3.84, 0.28, 40.93], [3.04, 8.89, 40.9], [6.15, 12.05, 40.9], [0.77, 8.02, 40.63], [2.14, 11.17, 40.63], [5.35, 12.26, 38.58], [3.81, 9.11, 38.58], [3.01, 11.47, 38.18], [6.16, 2.01, 38.18], [0.71, 10.61, 37.74], [2.17, 1.15, 37.74], [5.34, 1.06, 35.98], [3.83, 10.52, 35.98], [3.01, 0.25, 35.53], [6.15, 9.71, 35.53], [0.69, 12.05, 35.07], [2.2, 2.59, 35.07], [5.32, 2.46, 33.37], [3.85, 11.85, 33.41], [3.0, 1.67, 32.96], [6.17, 11.12, 32.85], [0.66, 0.82, 32.48], [2.2, 10.28, 32.43], [5.3, 10.17, 30.54], [3.72, 0.45, 30.96], [3.06, 2.91, 30.06], [6.09, 12.49, 30.15], [0.71, 2.15, 30.07], [2.15, 11.6, 29.64]], "largest_force_eV_per_A": 0.032}, "notes_on_the_results": {"known_limit": "Against measurements of liquid metals on crystals with a gap, this method's works of separation did worse than predicting no change. They are those of ideal, clean faces, and can be many times the measured ones, above all on diamond, SiC and nitrides. Our DFT code often warns that a k-mesh, which is shifted off Γ, lacks the crystal's symmetry. For 107 bulk crystals with that warning, the HSE06 gaps were within 0.1 eV of VASP's. Its effect on the slabs is untested. ", "warnings": ["ZnSnSb₂'s bare levels, and so the dipole, are those of its partly filled plane, and may be far from a real surface's. So may the line-up, where the crystals hardly bond.", "r²SCAN all but closes ZnSnSb₂'s gap, so its edges are less sure.", "The Fermi level has reached r²SCAN's own conduction band, whose carriers hold it back, so the barriers are less sure. The edges are read just behind the relaxed atoms.", "The joined cell has rearranged, moving an atom of Sb in ZnSnSb₂ by 2.0 Å, and another search could end elsewhere.", "Alone, the slab of ZnSnSb₂ has rearranged, moving an atom of Zn by 1.3 Å. Its bare levels are that slab's, and the work is measured against it.", "Alone, the slab of PtGe₂ has rearranged, moving an atom of Ge by 1.4 Å. Its bare levels are that slab's, and the work is measured against it."]}, "run_times": ["structure search with the learned potential PET-MAD and D3 (116 atoms): 273 s on 16 vCPUs (AMD EPYC).", "r²SCAN+rVV10 potentials and edges of a bulk crystal in our DFT code (8 atoms): 10 s on 16 vCPUs (AMD EPYC).", "HSE06 band edges of a bulk crystal in our DFT code (8 atoms): 34 s on 16 vCPUs (Intel Xeon).", "r²SCAN+rVV10 relaxation of a slab in our DFT code, 3 runs (56 to 116 atoms): 129 to 548 s each on 16 vCPUs (AMD EPYC, Intel Xeon).", "r²SCAN+rVV10 single point of a slab in our DFT code (116 atoms): 502 s on 60 vCPUs (Intel Xeon).", "r²SCAN+rVV10 single point of a slab in our DFT code, 2 runs (56 to 60 atoms): 78 to 132 s each on 16 vCPUs (AMD EPYC)."]}